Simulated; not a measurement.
{"property": "ideal tensile strength", "host": "ZrN", "host_structure": "rock-salt", "load": "tension along [2 1 0]", "series": ["Ideal strengths of rock-salt ZrN", "The ideal strength of rock-salt crystals in tension along [2 1 0]"], "definition": "The crystal is stretched along [2 1 0], which is z, with its atoms and the other five stresses relaxed. The x axis is along [0 0 1]. The ideal strength is the first peak of the true stress against the engineering strain, along a path that keeps the cell's periodicity and the symmetry that the load leaves. It is an upper bound for a crystal with no defects, and real ones usually fail far below it.", "method": "r²SCAN, PBEsol and RPBE each relaxed the crystal and followed its own path, in VASP 6.6.1 (a patched build), in a cell of 2 atoms with 5,832 k-points and Methfessel–Paxton smearing of 0.2 eV. All values are from plane waves to 600 eV and the PAW datasets Zr_sv_GW and N_GW_new. Stresses were corrected for the basis's Pulay stress. An optimiser of ours relaxed whatever the load's symmetry leaves free, until what was left should change the stress by about 1% or 0.02 GPa, though a point, even the peak, can be some 6% high where the crystal is about to give way. The highest point was then nudged, within that symmetry, and relaxed again more tightly. A fall of under 2% or 0.12 GPa isn't counted as a peak. The peak is the highest calculated point, so its strain can be off by half a step, and its stress can be about 2% low. The runs had no spin, and at the highest stress a start from parallel moments found no lower state. r²SCAN's path was tested near its highest stress, and further back if it was unstable there. The test took the phonons by finite displacements (Phonopy), at the 16 wavevectors of a supercell of 32 atoms with 192 k-points, and long waves in every direction from the elastic constants under that stress. It misses instabilities at other wavevectors, and any that has healed by that strain. Wavevectors are in the conventional cell's reciprocal vectors. There is no spin–orbit coupling, zero-point motion or temperature.", "known_errors": "On the cases calculated so far, the main method missed its check against published measurements, most of them taken from abstracts or at second hand: the limit in tension should be at least the strength of the best whiskers, nanowires and sheets, and was 2.4 times that at the median of 31 axes. But it was over 10% below in 5, mostly fcc metals along [1 1 0], whose measurements are themselves doubtful. Over all, the order was right in 84% of the pairs whose measurements differ by over 30%. In a sample of cases, a finer k-mesh with less smearing moved most peaks by under 1%, but several metals' by up to 7%. Where a curve pauses, the mesh can also decide whether that pause counts as the first peak, and so change the value severalfold. Single points in a second code, our DFT code, on the same structures gave most peak stresses within 2%, and all over 1 GPa within 6%. A metal's first slope is less certain than its peak. ", "peak_stress_GPa": {"r2SCAN": 32.1, "PBEsol": 33.9, "RPBE": 27.6}, "agreement": "The methods span 6.3 GPa, or 20% of their mean size.", "strain_at_the_peak_percent": {"r2SCAN": 15.0, "PBEsol": 16.2, "RPBE": 15.0}, "how_the_path_ends": {"r2SCAN, PBEsol and RPBE": "The stress passes through a smooth peak."}, "earlier_instability": "In r²SCAN no tested phonon or long wave is clearly unstable at a strain of 12.5%, where the stress is 96% of its highest.", "peak_stress_over_modulus_under_this_load_r2SCAN": 0.081, "unstrained_crystal": {"space_group": "Fm-3m (225)", "conventional_cell_to_which_the_indices_refer": {"r2SCAN": {"a_ang": 4.586}, "PBEsol": {"a_ang": 4.553}, "RPBE": {"a_ang": 4.619}}, "modulus_under_this_load_from_the_elastic_constants_r2SCAN_GPa": 397, "the_same_from_a_parabola_through_the_path's_first_three_points_r2SCAN_GPa": 398, "structure_r2SCAN": {"cell_ang": [[2.293, -2.051, 1.025], [2.293, 1.025, 2.051], [0.0, -1.025, 3.076]], "atoms_ang": ["Zr 0.000 0.000 0.000", "N 2.293 -1.025 3.076"]}}, "path_r2SCAN": {"columns": ["strain_percent", "stress_GPa", "energy_meV_per_atom", "volume_change_percent", "strain_along_x_percent", "strain_along_y_percent", "the_Zr–N_bond_that_stretches_most_ang"], "rows": ["0.0 | 0.0 | 0.0 | 0.0 | 0.0 | 0.0 | 2.293", "1.0 | 3.88 | 1.5 | 0.5 | -0.1 | -0.3 | 2.307", "2.5 | 9.31 | 8.9 | 1.3 | -0.4 | -0.8 | 2.329", "5.0 | 17.3 | 33.6 | 2.6 | -0.7 | -1.5 | 2.368", "7.5 | 23.4 | 71.0 | 3.9 | -1.1 | -2.2 | 2.41", "10.0 | 27.9 | 117.6 | 5.3 | -1.5 | -2.9 | 2.455", "12.5 | 30.9 | 170.6 | 6.7 | -1.8 | -3.4 | 2.506", "15.0 | 32.1 | 226.7 | 8.1 | -2.2 | -3.9 | 2.56", "17.5 | 31.8 | 283.1 | 9.6 | -2.5 | -4.3 | 2.618", "20.0 | 30.7 | 338.1 | 11.2 | -2.8 | -4.7 | 2.678"]}, "tests_of_stability_r2SCAN": {"columns": ["strain_percent", "lowest_phonon", "stiffness_of_the_softest_long_wave_GPa"], "rows": ["12.5 | 1.64 THz at q = (0.5, 0.5, 0) | 49.5"]}, "path_PBEsol_strain_percent_and_stress_GPa": "0.0 0.01; 1.0 3.95; 2.5 9.49; 5.0 17.6; 7.5 24.1; 10.0 29.1; 12.5 32.3; 15.0 33.8; 16.2 33.9; 17.5 33.8; 20.0 32.7", "path_RPBE_strain_percent_and_stress_GPa": "0.0 0.0; 1.0 3.5; 2.5 8.4; 5.0 15.5; 7.5 20.9; 10.0 24.7; 12.5 27.1; 15.0 27.6; 17.5 27.1; 20.0 25.8", "at_the_highest_stress_r2SCAN": {"space_group": "C2/m (12)", "stresses_xx_yy_zz_yz_xz_xy_GPa_tension_positive": [0.0, 0.01, 32.1, 0.0, 0.0, 0.0], "bonds_in_the_cell_with_their_lengths_unstrained_and_here_ang": ["2 Zr–N: 2.29 to 2.56", "2 Zr–N: 2.29 to 2.29", "2 Zr–N: 2.29 to 2.24"], "structure": {"cell_ang": [[2.244, -1.971, 1.171], [2.244, 0.986, 2.363], [0.0, -0.986, 3.534]], "atoms_ang": ["Zr 0.000 0.000 0.000", "N 2.244 -0.986 3.534"]}}, "run_times": ["r²SCAN relaxation of the crystal, in VASP (2 atoms): 193 s on 16 vCPUs (AMD EPYC).", "r²SCAN relaxations along the path, in VASP (2 atoms): 1,532 s on 16 vCPUs (AMD EPYC).", "r²SCAN single point at the peak, and a trial of moments, in VASP (2 atoms): 382 s on 16 vCPUs (Intel Xeon).", "r²SCAN phonons and stiffness of the unstrained crystal, in VASP (32 atoms): 1,596 s on 32 vCPUs (AMD EPYC).", "r²SCAN phonons and stiffness of the strained crystal, in VASP (32 atoms): 5,413 s on 32 vCPUs (Intel Xeon).", "PBEsol relaxation of the crystal, in VASP (2 atoms): 30 s on 16 vCPUs (AMD EPYC).", "PBEsol relaxations along the path, in VASP (2 atoms): 918 s on 16 vCPUs (AMD EPYC).", "RPBE relaxation of the crystal, in VASP (2 atoms): 33 s on 16 vCPUs (AMD EPYC).", "RPBE relaxations along the path, in VASP (2 atoms): 832 s on 16 vCPUs (AMD EPYC)."]}